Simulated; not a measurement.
{"formula": "AlTiVO6", "space_group": "P4_2nm", "property": "phonon spectrum", "method": {"name": "harmonic phonons by finite displacements in r²SCAN", "program": "Our DFT code for the forces and phonopy 4.13 for the interpolation, with our own scripts for the force constants and sums", "known_error": "In our tests of r²SCAN, 11 of 136 crystals with a measured structure had an imaginary mode, and in 7 crystals whose lowest mode was at 20i to 73i cm⁻¹, VASP's lay within 9 cm⁻¹ of it."}, "notes": ["The force constants are from frozen waves at 6 distinct wavevectors, on a superlattice that is at least 9 Å across.", "The LO–TO splitting is from Born charges and ε∞ found by perturbation theory in our DFT code with r²SCAN.", "The zone's boundary is listed only where a wave doubles the cell.", "The dispersion's lines are in the reciprocal axes of the conventional cell, and run from Γ up to the wave that doubles the primitive cell. A point with * is interpolated, which is least sure for the lowest branches, and can make a real mode imaginary. At ζ = 0 the longitudinal modes have their shift for that direction. On a superlattice under 10 Å across, a low mode with * can be off by half or more, as one was in our test of HfVGe.", "A negative frequency is an imaginary one.", "The remaining notes are on the crystal's structure and ground state.", "The gap in r²SCAN is typically 20 to 30% too narrow, by our tests."], "caution": "Some of these results are doubtful; see the notes after them.", "structure": {"cell": {"a": 4.503, "c": 8.572}, "sites": [["Al", "2a", 0, 0, 0], ["Ti", "2a", 0, 0, 0.3281], ["V", "2a", 0, 0, 0.6637], ["O", "4c", 0.1987, 0.1987, 0.1665], ["O", "4c", 0.1911, 0.1911, 0.8356], ["O", "4c", 0.1971, 0.1971, 0.5141]], "relaxed_in": "r²SCAN", "starting_structure": "a guess, made by putting other elements into a known structure and scaling its cell"}, "values": {"has_imaginary_modes": true, "most_imaginary_frequency_cm-1": -196, "most_imaginary_at": "Z", "highest_frequency_cm-1": 839, "optical_frequencies_at_gamma_cm-1": [-183, -183, -55, -55, 158, 206, 206, 210, 232, 252, 265, 271, 271, 295, 295, 338, 338, 354, 359, 359, 389, 405, 405, 416, 419, 420, 420, 434, 438, 438, 462, 462, 474, 481, 487, 527, 538, 538, 551, 559, 566, 566, 600, 628, 643, 643, 727, 729, 801, 805, 839], "frequencies_at_zone_boundary_cm-1": {"Z": [-196, -196, -60, -60, 123, 123, 165, 165, 180, 180, 205, 205, 262, 262, 297, 297, 307, 307, 334, 334, 341, 341, 372, 372, 400, 400, 413, 413, 451, 451, 461, 461, 463, 463, 481, 481, 514, 514, 539, 539, 553, 553, 562, 562, 603, 603, 642, 642, 712, 712, 803, 803, 830, 830], "M": [-186, -186, -69, -69, 156, 156, 187, 187, 196, 196, 247, 247, 274, 274, 306, 306, 326, 326, 336, 336, 350, 350, 351, 351, 369, 369, 389, 389, 408, 408, 408, 408, 450, 450, 460, 460, 494, 494, 495, 495, 540, 540, 572, 572, 597, 597, 671, 671, 703, 703, 788, 788, 813, 813], "A": [-184, -184, -95, -95, 172, 172, 228, 228, 233, 250, 254, 254, 280, 280, 287, 290, 290, 296, 298, 314, 325, 330, 362, 364, 364, 369, 369, 374, 399, 403, 441, 441, 462, 466, 466, 467, 481, 481, 500, 520, 551, 551, 556, 575, 599, 599, 663, 663, 686, 725, 771, 797, 800, 825], "X": [-108, -108, 161, 161, 179, 179, 200, 200, 207, 207, 225, 225, 276, 276, 283, 283, 301, 301, 303, 303, 358, 358, 367, 367, 381, 381, 413, 413, 420, 420, 445, 445, 451, 451, 482, 482, 506, 506, 522, 522, 557, 557, 576, 576, 630, 630, 662, 662, 717, 717, 772, 772, 831, 831], "R": [-99, -99, 108, 108, 178, 178, 216, 216, 218, 218, 251, 251, 258, 258, 288, 288, 316, 316, 323, 323, 345, 345, 362, 362, 371, 371, 378, 378, 429, 429, 431, 431, 446, 446, 497, 497, 520, 520, 532, 532, 566, 566, 576, 576, 628, 628, 657, 657, 711, 711, 785, 785, 819, 819]}, "dispersion_cm-1": {"(ζ, 0, 0)": {"ζ = 0": [-183, -183, -55, 0, 0, 0, 158, 204, 206, 210, 232, 252, 265, 269, 271, 290, 295, 315, 338, 354, 359, 359, 389, 405, 405, 415, 416, 419, 420, 434, 438, 439, 461, 462, 474, 481, 487, 490, 527, 538, 551, 552, 559, 566, 600, 615, 628, 643, 727, 729, 801, 805, 816, 839], "ζ = 1/4*": [-151, -116, 89, 124, 131, 146, 181, 185, 197, 199, 220, 241, 246, 274, 274, 290, 300, 306, 335, 336, 350, 368, 381, 389, 396, 397, 397, 416, 422, 432, 451, 451, 458, 459, 467, 481, 488, 501, 524, 537, 542, 555, 562, 575, 622, 622, 641, 655, 718, 724, 781, 798, 822, 836], "ζ = 1/2": [-108, -108, 161, 161, 179, 179, 200, 200, 207, 207, 225, 225, 276, 276, 283, 283, 301, 301, 303, 303, 358, 358, 367, 367, 381, 381, 413, 413, 420, 420, 445, 445, 451, 451, 482, 482, 506, 506, 522, 522, 557, 557, 576, 576, 630, 630, 662, 662, 717, 717, 772, 772, 831, 831]}, "(ζ, ζ, 0)": {"ζ = 0": [-183, -183, -55, 0, 0, 0, 158, 204, 206, 210, 232, 252, 265, 269, 271, 290, 295, 315, 338, 354, 359, 359, 389, 405, 405, 415, 416, 419, 420, 434, 438, 439, 461, 462, 474, 481, 487, 490, 527, 538, 551, 552, 559, 566, 600, 615, 628, 643, 727, 729, 801, 805, 816, 839], "ζ = 1/4*": [-167, -115, 59, 123, 147, 173, 186, 194, 206, 221, 233, 238, 259, 260, 270, 302, 310, 311, 324, 332, 338, 339, 367, 370, 393, 402, 405, 412, 415, 423, 425, 446, 450, 464, 466, 483, 485, 500, 504, 528, 544, 549, 561, 586, 614, 629, 653, 657, 699, 716, 785, 799, 828, 832], "ζ = 1/2": [-186, -186, -69, -69, 156, 156, 187, 187, 196, 196, 247, 247, 274, 274, 306, 306, 326, 326, 336, 336, 350, 350, 351, 351, 369, 369, 389, 389, 408, 408, 408, 408, 450, 450, 460, 460, 494, 494, 495, 495, 540, 540, 572, 572, 597, 597, 671, 671, 703, 703, 788, 788, 813, 813]}, "(0, 0, ζ)": {"ζ = 0": [-183, -183, -55, -55, 0, 0, 0, 158, 206, 206, 210, 232, 265, 271, 271, 295, 295, 338, 338, 354, 359, 359, 389, 405, 405, 415, 416, 420, 420, 434, 439, 439, 462, 462, 474, 477, 481, 527, 538, 538, 551, 559, 566, 566, 599, 600, 643, 643, 707, 729, 801, 801, 821, 839], "ζ = 1/4*": [-190, -190, -54, -54, 77, 77, 106, 164, 190, 190, 207, 234, 269, 269, 294, 295, 295, 304, 339, 339, 366, 366, 370, 374, 403, 403, 416, 416, 445, 445, 445, 449, 462, 462, 471, 490, 492, 525, 539, 539, 552, 556, 564, 564, 600, 602, 642, 642, 707, 723, 802, 802, 824, 836], "ζ = 1/2": [-196, -196, -60, -60, 123, 123, 165, 165, 180, 180, 205, 205, 262, 262, 297, 297, 307, 307, 334, 334, 341, 341, 372, 372, 400, 400, 413, 413, 451, 451, 461, 461, 463, 463, 481, 481, 514, 514, 539, 539, 553, 553, 562, 562, 603, 603, 642, 642, 712, 712, 803, 803, 830, 830]}}, "density_of_states": {"bin_width_cm-1": 50, "percent_of_modes": [0, 1, 3, 6, 8, 8, 10, 10, 10, 9, 8, 5, 4, 4, 3, 3, 4], "percent_imaginary": 4.1}, "mean_frequency_cm-1": null, "zero_point_energy_meV_per_atom": null, "vibrational_entropy_J_per_K_mol_atoms": null, "isochoric_heat_capacity_J_per_K_mol_atoms": null}, "ground_state": {"method": "r²SCAN", "program": "our DFT code", "energy_above_hull_meV_per_atom": 76, "magnetic_order": "none"}, "notes_on_the_results": {"notes": ["There are imaginary modes at 6 of the 6 wavevectors that were calculated. The lowest calculated mode is 196i cm⁻¹ at Z. It has 41% of its kinetic energy on V, 34% on Ti and 20% on O, and moves the atoms mostly perpendicular to c. So the crystal would distort at 0 K, unless zero-point motion prevents it. Heat can make such a structure stable, which harmonic phonons can't show.", "The optical frequencies at Γ are without the shift of the longitudinal modes, which takes none above the highest.", "The sums over the modes don't count as values, since they need every mode to be real. With every imaginary mode, which is 4.1% of all, taken as a real one of the same size, the sums over the zone give a mean frequency of 417 cm⁻¹, a zero-point energy of 77.5 meV per atom, and at 298 K an entropy of 15.0 and a heat capacity of 17.7 J/(K·mol of atoms). The lowest gap in the spectrum runs from 671 to 681 cm⁻¹."]}, "run_times": {"this_property": ["Our DFT code, r²SCAN single point (18 atoms, 128 k-points): 18 s on 4 vCPUs (AMD EPYC).", "Our DFT code, r²SCAN single point, 73 runs: from 9 s (18 atoms, 128 k-points) to 31 s (36 atoms, 64 k-points) on 16 vCPUs (AMD EPYC), summing to 26 min.", "Our DFT code, r²SCAN DFPT permittivity and Born charges with their ground state (18 atoms, 128 k-points, further k-points of its own for the field's response): 15 s on 16 vCPUs (AMD EPYC).", "phonopy, phonon spectrum and thermal properties from given force constants (18 atoms): 4 s on 4 vCPUs (AMD EPYC).", "phonopy, phonon density of states from given force constants (18 atoms): 2 s on 4 vCPUs (AMD EPYC).", "phonopy, phonon dispersion from given force constants (18 atoms): 2 s on 4 vCPUs (AMD EPYC).", "Together these used 7.1 vCPU-hours."]}}